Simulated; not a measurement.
{"title": "Diffusion of Ni through Ta₂N, as an interstitial", "series": ["Guests in Ta₂N, between the sites", "Ni in conducting nitrides, between the sites"], "method": "Plane-wave PAW DFT in our DFT code, in a neutral periodic cell of the ideal crystal, of fixed size, at 0 K, with no zero-point energy or spin–orbit coupling. The learned potential PET-OMat-S 1.0 proposed starting structures, and gives none of the values. r²SCAN relaxed them with quicker settings: a 2×2×2 k-mesh, a smearing of 0.2 eV, coarser grids, larger cores for a host's late metals, and plane waves that fade out around 390 eV. r²SCAN's energies are single points at those structures, on a 6×6×6 mesh (interpolated from a coarser one) with that cutoff at 510 eV and a search for lower electronic and magnetic states, and are extrapolated from a smearing of 0.1 eV to none. PBEsol, RPBE and optB86b-vdW gave single points on the coarse mesh, with spin only where r²SCAN has moments and with those structures stretched to each one's own lattice, and take r²SCAN's correction for the mesh. HSE06 did likewise at r²SCAN's lattice, for r²SCAN's lowest form and highest saddle alone, though a hybrid on so coarse a mesh is unreliable in a conductor. Tantalum has 13 valence electrons.", "search": "The potential found 17 forms and tried 46 paths between them. r²SCAN then made 18 relaxations, screened the saddles that could matter by single points, and made 5 climbing-image elastic bands, from bent starts. No saddle's vibrations were calculated. The search lets the guest push out a host atom that stays near, but adds no other defect to the ideal crystal. This is diffusion through the perfect lattice, while in a real film grain boundaries are often much faster.", "definitions": "The migration barrier is the highest saddle of the lowest path found on which the guest can travel without end, over the defect's lowest form. The highest saddle over the guest's own element is the solution energy plus the barrier. The guest comes from face-centred cubic Ni, whose atoms' moments, in μB, are 0.7 in r²SCAN, 0.6 in PBEsol, 0.7 in RPBE and 0.6 in optB86b-vdW. A relaxation volume is by how much the defect would swell the crystal at a fixed shape (which the bulk modulus also assumes), and directions are on the conventional cell's three axes.", "known_errors": "Interstitials' barriers in compounds haven't been checked against measurements. In tests, a final mesh 1.6 times as dense moved 9 barriers by 0.01 eV on average (0.4% of their size, and 0.03 eV at most), and 21 vacancies' formation energies by 0.03 eV on average (1.4% of their size, and 0.13 eV at most). Cells of twice the size moved 14 barriers by 0.09 eV on average (3.0% of their size, and 0.39 eV at most), and 12 vacancies' formation energies by 0.07 eV on average (2.3% of their size, and 0.29 eV at most). VASP in our DFT code's place moved 7 barriers by 0.01 eV on average (0.3% of their size, and 0.02 eV at most), and 4 vacancies' formation energies by 0.01 eV on average (0.3% of their size, and 0.02 eV at most). The search can miss a lower path or form. Of 53 routes that a test searched again, twice as hard and with other potentials, 4 ended with a saddle or a resting form over 0.1 eV lower, and 2 with one that much higher, by up to 23% of the barrier. ", "host": {"name": "Ta₂N", "structure": "ε-Fe₂N type, a hexagonal metal with half its octahedral holes filled", "space_group": "P-31m (162)", "r²SCAN lattice constants, Å": [5.29, 5.29, 4.931], "r²SCAN bulk modulus, GPa": 298, "supercell": "108 sites, at least 11.67 Å from their images", "formation energy, eV per atom": {"r²SCAN": -1.03, "PBEsol": -1.06, "RPBE": -0.78, "optB86b-vdW": -1.03}, "r²SCAN mean Bader charges, e": {"Ta": 0.93, "N": -1.86}, "r²SCAN chemical potentials, in eV from the pure elements'": {"Ta-rich": {"Ta": 0.0, "N": -3.09}, "N-rich": {"Ta": -1.54, "N": 0.0}}}, "values": {"migration barrier, eV": {"r²SCAN": 2.1, "PBEsol": 2.01, "RPBE": 1.94, "optB86b-vdW": 1.98, "HSE06": 2.1}, "solution energy, eV": {"r²SCAN": 3.27, "PBEsol": 3.24, "RPBE": 3.27, "optB86b-vdW": 3.09}, "highest saddle over the guest's own element, eV": {"r²SCAN": 5.37, "PBEsol": 5.25, "RPBE": 5.21, "optB86b-vdW": 5.07}, "directions": "That barrier is for travel within the (0 0 1) plane or any equivalent.", "migration barrier in all three dimensions, eV": {"r²SCAN": 3.02, "PBEsol": 3.02, "RPBE": 2.84, "optB86b-vdW": 3.0}, "agreement": "r²SCAN, PBEsol, RPBE and optB86b-vdW put the migration barrier from 1.94 to 2.10 eV, a spread of 8% of r²SCAN's value."}, "rates": {"about": "Each is log₁₀ of a rate in s⁻¹, as ν exp(−E/kT) with that functional's energy. ν is 3.4 THz, the frequency in a sine-shaped well of the limiting hop's r²SCAN height, length and mass. That leaves out the entropy and the number of equivalent hops, which can add two or more decades, and an error of 0.1 eV is 0.75 decades at 400 °C.", "one interstitial's passages over the highest saddle": {"100 °C": {"r²SCAN": -15.8, "PBEsol": -14.6, "RPBE": -13.7, "optB86b-vdW": -14.2}, "400 °C": {"r²SCAN": -3.2, "PBEsol": -2.5, "RPBE": -2.0, "optB86b-vdW": -2.3}, "800 °C": {"r²SCAN": 2.7, "PBEsol": 3.1, "RPBE": 3.4, "optB86b-vdW": 3.2}}}, "the lowest form, in r²SCAN": {"form": "The guest lies off the sites, 2.16 Å from the nearest.", "guest's nearest atoms' distances, Å": {"Ta": [2.32, 2.32, 2.32, 2.32, 2.33, 2.33], "N": [2.56, 2.56]}, "guest's Bader charge, e": -1.16, "guest's Bader volume, Å³": 12.5, "guest's moment, μB": 0.0, "relaxation volume, Å³": 10.6, "atoms around the guest (x y z from it, Å)": "Ta -0.94 1.62 -1.37; Ta 1.88 0.00 -1.37; Ta -0.94 -1.63 -1.37; Ta 0.94 1.62 1.37; Ta -1.88 0.00 1.37; Ta 0.94 -1.63 1.37; N 0.00 0.00 -2.56; N 0.00 0.00 2.56; N 0.00 3.05 0.00; N 2.65 1.53 0.00; N -2.65 1.53 0.00; N -2.65 -1.53 0.00; N 2.65 -1.53 0.00; N 0.00 -3.06 0.00"}, "the highest saddle, in r²SCAN": {"on a hop in which": "the guest moves 3.07 Å", "guest's nearest atoms' distances, Å": {"Ta": [2.1, 2.1, 2.59, 2.59, 2.6, 2.6], "N": [2.71, 2.72]}, "guest's Bader charge, e": -1.02, "guest's Bader volume, Å³": 13.0, "guest's moment, μB": 0.0, "relaxation volume, Å³": 12.6, "atoms around the guest (x y z from it, Å)": "Ta 0.64 -1.11 1.67; Ta -0.64 1.11 -1.67; Ta -2.16 0.77 1.21; Ta 0.41 2.25 1.21; Ta -0.41 -2.26 -1.21; Ta 2.16 -0.78 -1.21; N -1.36 2.35 -0.02; N 1.36 -2.35 0.02; N -1.31 -0.80 2.54; N 1.35 0.74 2.54; N -1.35 -0.74 -2.55; N 1.32 0.80 -2.55; Ta -3.06 -0.75 -1.24; Ta 2.18 2.27 -1.24; Ta -2.17 -2.28 1.23; Ta 3.06 0.74 1.23"}, "path": {"about": "Energies here are r²SCAN's with the quicker settings, over form A, which is the lowest with the final ones. These hops can be repeated without end, and each round advances the guest by 2.65 Å along [1 1 0] on average.", "forms": {"A": {"energy, eV": 0.0, "form": "The guest lies off the sites, 2.16 Å from the nearest."}, "B": {"energy, eV": 0.74, "form": "The guest lies off the sites, 2.14 Å from the nearest."}}, "hops": [{"from": "B", "to": "B", "in which": "the guest moves 3.07 Å", "top, eV": 2.03}]}, "run_times": ["r²SCAN relaxation of the perfect supercell, in our DFT code (108 atoms): 62 s on 16 vCPUs (AMD EPYC).", "r²SCAN single points at the full cutoff, on the fine mesh with a search for lower electronic states, and on the coarse mesh, in our DFT code, 4 runs (108 to 109 atoms): 356 to 686 s each on 32 vCPUs (AMD EPYC, Intel Xeon).", "single points in PBEsol, RPBE, optB86b-vdW, in our DFT code, 2 runs (108 to 109 atoms): 112 to 1,049 s each on 8 vCPUs (AMD EPYC, Intel Xeon).", "relaxations of a reference crystal or molecule in each functional, in our DFT code, 8 runs (1 to 9 atoms): 5 to 60 s each on 8 vCPUs (AMD EPYC).", "a search for forms and paths with the learned potential PET-OMat-S 1.0, which only proposes structures (109 atoms): 1,301 s on 8 vCPUs (AMD EPYC).", "a stretch of the search for the lowest path, which is many r²SCAN relaxations and elastic bands, in our DFT code, 2 runs (109 atoms): 1,413 to 2,955 s each on 16 vCPUs (AMD EPYC, Intel Xeon).", "single points in HSE06, in our DFT code (109 atoms): 66 s on one H200."]}